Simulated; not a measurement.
{"material": "I4/mmm SrGa₄(101) on R-3c AlF₃(11-20)", "family": "metals on semiconductors and insulators", "design": {"substrate": "AlF3", "film": "SrGa4", "fit": 1}, "method": "One abrupt interface between two stoichiometric slabs in vacuum, at 0 K, with the film strained to the substrate. Indices are on the axes of each space group's standard setting. Each crystal was relaxed beforehand in r²SCAN+rVV10 in VASP. The learned potential PET-MAD ranked its faces and endings, and with D3 chose the arrangement, and but for magnetic metals and some other magnets set the film's thinning and inner displacements and each slab's far face, which DFT holds as they are. r²SCAN+rVV10 in our DFT code (PAW, 480 eV, dipole correction) relaxed up to 6 Å on each side of the interface, and the same atoms of each slab alone, for up to three pairs of endings. The values are those of the pair with the highest work of separation less the cost of its two cuts, which is the potential's less what the bare slabs gain in DFT. Band edges are those of the unstrained bulk crystals in HSE06, plus any spin–orbit shift from r²SCAN in VASP, lined up by the atoms' potentials in each slab's middle, and followed to the interface along any field there.", "check_against_measurements": {"summary": "The barriers were compared with published measurements on 249 pairs, whatever face was measured and with a pair's two barriers related by its measured gap, and were 0.45 eV off for electrons and 0.53 for holes (root mean square), with the largest misses on wide gaps. Their differences between two substrates under one metal beat predicting none, though for electrons only narrowly without the gaps of over 5 eV, but those between two metals on one substrate didn't: they were 0.44 eV off against 0.38, though 70% of those measured at 0.2 eV or more had the right sign. The works were compared with those of 62 pairs, mostly from liquid drops on ceramics or glass and then raised by 28% (the median by which the solid metals' calculated surface energies exceed their liquids' measured surface tensions), and were 0.76 J/m² too high on average, most of all on nitrides, SiC and diamond, and their differences were worse than predicting none (1.04 against 0.54 J/m²). The dipole is unchecked. Where two metals' barriers were calculated to differ by 0.65 eV or more, the measured difference was typically a third of that, so a ranking of metals is the calculation's, and may not hold in real contacts. The 25 electron barriers that were calculated at 0.6 eV or less, with 1.5 eV or more for holes, were 0.5 eV too low on average. About a fifth of the library was added after this comparison: most of its magnets, ordered alloys and semimetals, every crystal of over 24 atoms, and those with Pr, Nd or a noble gas. Eleven electron barriers with those metals, seven of them Cr's, were then 0.77 eV off, or 0.43 without Cr on BN, which was 2.2 eV too low. Three more were stopped unfinished.", "properties": {"electron barrier": {"bar": "missed, with an error in a change of substrate of 0.63 eV, against a bar of 0.40 and 1.31 for predicting no change", "least_change_taken_as_resolved": "0.65 eV"}, "hole barrier": {"bar": "missed, with an error in a change of substrate of 0.80 eV, against a bar of 0.40 and 1.71 for predicting no change", "least_change_taken_as_resolved": "0.8 eV"}}, "failed": {"a barrier's change between two metals on one substrate": "an error of 0.44 eV, against a bar of 0.40 and 0.38 for predicting no change", "work of separation": "an error in a change of 1.04 J/m², against a bar of 0.45 and 0.54 for predicting no change"}}, "known_limit": "Against measurements of liquid metals on crystals with a gap, this method's works of separation did worse than predicting no change. They are those of ideal, clean faces, and can be many times the measured ones, above all on diamond, SiC and nitrides. Our DFT code often warns that a k-mesh, which is shifted off Γ, lacks the crystal's symmetry. For 107 bulk crystals with that warning, the HSE06 gaps were within 0.1 eV of VASP's. Its effect on the slabs is untested.", "warnings": ["Nothing tests how far the two crystals would react in time, or whether this interface could be grown. Other faces, endings or oxygen contents can give very different values."], "caution": "Some of these results are doubtful; see the notes after them.", "substrate": {"formula": "AlF3", "space_group": "R-3c", "lattice_lengths_A": [4.795, 4.795, 12.48], "face": "(11-20)", "cells_in_the_ending": 1, "outer_planes_before_relaxing": "F₂, F at 0.5 Å, Al₂ at 1.0 Å, F at 1.4 Å", "on_the_relaxed_bare_face": "each element's outermost atom lies at a depth of 0.0 Å for F and 1.4 Å for Al", "hse06_gap_eV": 10.75, "r2scan_rvv10_gap_without_spin_orbit_coupling_eV": 9.22, "spin_orbit_coupling_included": false, "bare_ionisation_energy_eV": 13.95, "bare_electron_affinity_eV": 3.2}, "film": {"formula": "SrGa4", "space_group": "I4/mmm", "lattice_lengths_A": [4.405, 4.405, 10.643], "face": "(101)", "cells_in_the_ending": 1, "outer_planes_before_relaxing": "Sr, Ga at 1.0 Å, Ga at 1.6 Å, Ga at 2.5 Å", "on_the_relaxed_bare_face": "each element's outermost atom lies at a depth of 0.0 Å for Sr and 0.6 Å for Ga", "note": "The lattice lengths are the unstrained crystal's, and the bare levels the strained film's.", "bare_work_function_eV": 2.28}, "fit": "4 cells of SrGa₄(101) on 3 of AlF₃(11-20), with [010] along [1-102], in 103.6 Å² and 252 atoms; the film is strained by +3.6% and −1.4% in the plane and −0.7% along its normal", "values": {"electron_barrier_eV": 1.68, "hole_barrier_eV": 9.07, "work_of_separation_J_per_m2": 0.68, "shortest_distance_across_A": 2.35, "interface_dipole_eV": -2.6}, "standard_errors": {}, "definitions": {"electron_barrier_eV": "The substrate's conduction edge less the Fermi level.", "hole_barrier_eV": "The Fermi level less the substrate's valence edge.", "work_of_separation_J_per_m2": "The energy to part the interface into two relaxed slabs, with the film still strained.", "shortest_distance_across_A": "The shortest distance between an atom of the substrate and one of the film.", "interface_dipole_eV": "How far joining raises the film's levels against the substrate's, from where a common vacuum level puts them."}, "search": ["the learned potential PET-MAD, with D3's dispersion, relaxed 30 placings of 3 pairs of endings, and has a work of separation of 0.91 J/m² for this one", "AlF₃ ends, before relaxing and in one cell of its face, in F₂, F at 0.5 Å, Al₂ at 1.0 Å, F at 1.4 Å", "SrGa₄ ends, before relaxing and in one cell of its face, in Sr, Ga at 1.0 Å, Ga at 1.6 Å, Ga at 2.5 Å"], "other_endings": ["in the same DFT with SrGa₄ ending in Ga, Ga at 0.5 Å, Sr at 1.6 Å, Ga at 2.6 Å, which ranks 0.17 J/m² behind: electron barrier 2.41 eV, hole barrier 8.34 eV, dipole −1.56 eV and work of separation 0.56 J/m², with a bare work function of 4.05 eV for SrGa₄ and Sr–F nearest across (its joined cell's furthest atom, of F, moved 2.49 Å; less sure, for a rearranged joined cell)", "in the same DFT with SrGa₄ ending in Ga, Ga at 0.5 Å, Ga at 1.5 Å, Ga at 2.0 Å, which ranks 0.49 J/m² behind: electron barrier 1.62 eV, hole barrier 9.13 eV, dipole −0.28 eV and work of separation 0.20 J/m², with a bare work function of 4.54 eV for SrGa₄ and Ga–F nearest across (its joined cell's furthest atom, of F, moved 1.99 Å; less sure, for a rearranged joined cell)"], "bonding": "shortest distance across 2.35 Å (Sr–F, the film's atom first); contacts within 1.17 times their covalent radii and 0.7 Å of both atoms' shortest: Sr–F 7.7 per nm² at 2.35–2.90 Å, Ga–Al 1.0 per nm² at 2.68 Å", "structure": {"cell_A": [[5.392, 6.914, 0.0], [-9.598, 6.914, 0.0], [0.0, 0.0, 46.08]], "symbols": "F F F Al Al F F F F F F Al Al F F F F F F Al Al F F F F F F Al Al F F F F F F Al Al F F F F F F Al Al F F F F F F Al Al F F F F F F Al Al F F F F F F Al Al F F F F F F Al Al F F F F F F Al Al F F F F F F Al Al F F F F F F Al Al F F F F F F Al Al F F F F F F Al Al F F F F F F Al Al F F F F F F Al Al F F F F F F Al Al F F F F F F Al Al F F F F F F Al Al F F F F F F Al Al F F F F F F Al Al F F F F F F Al Al F F F F F F Al Al F F F Ga Ga Ga Ga Sr Ga Ga Ga Ga Sr Ga Ga Ga Ga Sr Ga Ga Ga Ga Sr Ga Ga Ga Ga Sr Ga Ga Ga Ga Sr Ga Ga Ga Ga Sr Ga Ga Ga Ga Sr Ga Ga Ga Ga Sr Ga Ga Ga Ga Sr Ga Ga Ga Ga Sr Ga Ga Ga Ga Sr", "substrate_atoms": 192, "positions_from_the_learned_potential_A": [[-1.37, 9.85, 6.76], [-2.99, 7.42, 6.94], [-7.17, 5.19, 7.8], [-2.15, 6.93, 8.28], [-1.87, 10.36, 8.24], [-1.96, 8.64, 8.88], [-3.42, 10.67, 9.06], [-5.57, 6.61, 9.06], [-8.14, 6.53, 9.68], [-0.84, 10.73, 9.62], [0.51, 8.64, 10.12], [-4.78, 3.45, 10.58], [0.37, 6.92, 10.59], [-4.71, 5.18, 11.05], [-1.12, 7.25, 11.52], [-2.89, 10.03, 11.52], [-0.41, 10.02, 12.03], [-3.61, 7.25, 12.05], [-7.2, 5.19, 12.51], [-2.1, 6.91, 12.99], [-1.91, 10.37, 12.99], [-2.0, 8.64, 13.48], [-3.39, 10.72, 13.95], [-5.62, 6.56, 13.95], [-8.12, 6.56, 14.43], [-0.89, 10.72, 14.43], [0.49, 8.64, 14.9], [-4.8, 3.46, 15.39], [0.4, 6.91, 15.39], [-4.7, 5.19, 15.87], [-1.09, 7.26, 16.35], [-2.92, 10.02, 16.35], [-0.42, 10.02, 16.83], [-3.58, 7.26, 16.83], [-7.2, 5.19, 17.3], [-2.1, 6.91, 17.79], [-1.91, 10.37, 17.79], [-2.0, 8.64, 18.27], [-3.39, 10.72, 18.74], [-5.62, 6.56, 18.74], [-8.12, 6.56, 19.23], [-0.89, 10.72, 19.23], [0.49, 8.64, 19.7], [-4.8, 3.46, 20.18], [0.4, 6.91, 20.18], [-4.7, 5.19, 20.74], [-1.12, 7.29, 21.12], [-2.89, 9.98, 21.11], [-0.36, 10.02, 21.69], [-3.62, 7.26, 21.71], [-7.18, 5.2, 22.1], [-2.08, 6.95, 22.54], [-1.89, 10.37, 22.5], [-1.98, 8.68, 23.09], [-3.38, 10.8, 23.43], [-5.63, 6.48, 23.57], [-7.99, 6.58, 24.15], [-1.0, 10.74, 24.09], [0.71, 8.67, 24.78], [-4.31, 10.38, 24.82], [-4.52, 6.94, 24.81], [-4.27, 12.09, 25.42], [-0.99, 7.4, 26.05], [-3.32, 9.85, 26.09], [-6.37, 9.85, 6.76], [-7.99, 7.42, 6.94], [2.83, 5.19, 7.8], [-7.15, 6.93, 8.28], [-6.87, 10.36, 8.24], [-6.95, 8.64, 8.88], [1.18, 3.76, 9.06], [4.42, 6.61, 9.06], [1.86, 6.53, 9.68], [-5.83, 10.73, 9.62], [-4.49, 8.64, 10.12], [-4.38, 10.36, 10.58], [-4.62, 6.92, 10.59], [-4.31, 12.09, 11.05], [-6.11, 7.25, 11.52], [1.71, 3.12, 11.52], [-5.41, 10.02, 12.03], [-8.61, 7.25, 12.05], [2.8, 5.19, 12.51], [-7.1, 6.91, 12.99], [2.7, 3.46, 12.99], [-7.0, 8.64, 13.48], [1.21, 3.81, 13.95], [4.38, 6.56, 13.95], [1.88, 6.56, 14.43], [-5.89, 10.72, 14.43], [-4.5, 8.64, 14.9], [-4.4, 10.37, 15.39], [-4.6, 6.91, 15.39], [-4.3, 12.1, 15.87], [-6.08, 7.26, 16.35], [1.68, 3.11, 16.35], [-5.42, 10.02, 16.83], [-8.58, 7.26, 16.83], [2.8, 5.19, 17.3], [-7.1, 6.91, 17.79], [2.7, 3.46, 17.79], [-7.0, 8.64, 18.27], [1.21, 3.81, 18.74], [4.38, 6.56, 18.74], [1.88, 6.56, 19.23], [-5.89, 10.72, 19.23], [-4.5, 8.64, 19.7], [-4.4, 10.37, 20.18], [-4.6, 6.91, 20.18], [-4.29, 12.1, 20.74], [-6.08, 7.31, 21.17], [1.69, 3.07, 21.17], [-5.36, 10.02, 21.71], [-8.63, 7.26, 21.71], [2.78, 5.17, 22.16], [-7.1, 6.93, 22.54], [-6.87, 10.35, 22.57], [-6.99, 8.64, 23.13], [1.24, 3.87, 23.53], [4.31, 6.48, 23.54], [1.87, 6.59, 24.18], [-5.95, 10.67, 24.21], [-4.53, 8.66, 24.3], [0.2, 3.43, 24.81], [-4.19, 13.8, 24.79], [0.22, 5.15, 25.48], [-4.99, 7.32, 26.39], [0.98, 2.91, 26.23], [-1.77, 2.94, 6.76], [2.01, 7.42, 6.94], [-2.17, 5.19, 7.8], [2.84, 6.93, 8.28], [-2.27, 3.44, 8.24], [-2.35, 1.73, 8.88], [-3.82, 3.76, 9.06], [-0.57, 6.61, 9.06], [-3.14, 6.53, 9.68], [-1.23, 3.81, 9.62], [0.11, 1.72, 10.12], [0.22, 3.45, 10.58], [5.37, 6.92, 10.59], [0.29, 5.18, 11.05], [3.88, 7.25, 11.52], [-3.29, 3.12, 11.52], [-0.81, 3.11, 12.03], [1.39, 7.25, 12.05], [-2.2, 5.19, 12.51], [2.89, 6.91, 12.99], [-2.3, 3.46, 12.99], [-2.4, 1.73, 13.48], [-3.78, 3.81, 13.95], [-0.62, 6.56, 13.95], [-3.12, 6.56, 14.43], [-1.28, 3.81, 14.43], [0.1, 1.73, 14.9], [0.2, 3.46, 15.39], [-0.0, 0.0, 15.39], [0.3, 5.19, 15.87], [3.91, 7.26, 16.35], [-3.32, 3.11, 16.35], [-0.82, 3.11, 16.83], [1.41, 7.26, 16.83], [-2.2, 5.19, 17.3], [2.89, 6.91, 17.79], [-2.3, 3.46, 17.79], [-2.4, 1.73, 18.27], [-3.78, 3.81, 18.74], [-0.62, 6.56, 18.74], [-3.12, 6.56, 19.23], [-1.28, 3.81, 19.23], [0.1, 1.73, 19.7], [0.2, 3.46, 20.18], [-0.0, 0.0, 20.18], [0.29, 5.18, 20.73], [3.89, 7.27, 21.18], [-3.31, 3.09, 21.16], [-0.79, 3.12, 21.72], [1.35, 7.27, 21.7], [-2.21, 5.18, 22.22], [2.83, 6.91, 22.58], [-2.32, 3.43, 22.58], [2.98, 8.62, 23.12], [-3.81, 3.75, 23.6], [-0.57, 6.62, 23.5], [-2.96, 6.65, 24.14], [-1.41, 3.73, 24.2], [0.1, 1.71, 24.25], [0.47, 10.42, 24.96], [0.28, 6.9, 25.01], [-4.45, 5.19, 25.43], [-0.61, 0.53, 26.26], [-0.08, 10.26, 26.59], [-6.64, 9.75, 39.32], [-7.03, 7.29, 38.93], [-5.11, 5.79, 38.21], [0.78, 1.54, 37.39], [-5.27, 8.7, 36.38], [1.57, 3.83, 35.49], [-8.28, 8.23, 34.83], [-6.4, 6.79, 33.88], [-3.96, 7.73, 33.3], [-6.75, 9.79, 32.38], [-5.96, 6.63, 31.33], [-3.49, 7.57, 30.61], [-7.76, 7.74, 29.78], [-5.45, 8.78, 29.34], [-1.83, 9.03, 28.03], [-3.19, 4.57, 39.32], [1.81, 9.02, 38.93], [3.73, 7.51, 38.21], [0.03, 10.19, 37.39], [-1.82, 3.52, 36.38], [-4.57, 5.56, 35.49], [0.56, 9.96, 34.83], [2.44, 8.52, 33.88], [-0.53, 2.54, 33.38], [-3.26, 4.6, 32.3], [2.85, 8.37, 31.36], [-0.11, 2.38, 30.78], [1.13, 9.46, 29.78], [-1.99, 3.59, 29.1], [1.48, 3.87, 28.43], [-3.94, 13.21, 39.32], [-4.33, 10.75, 38.93], [-2.41, 9.24, 38.21], [3.48, 5.0, 37.39], [-2.57, 12.16, 36.38], [4.27, 7.29, 35.49], [-5.59, 11.69, 34.83], [-3.71, 10.25, 33.88], [-1.27, 11.17, 33.34], [-4.03, 13.22, 32.35], [-3.3, 10.09, 31.29], [-0.83, 10.98, 30.73], [-5.09, 11.26, 29.75], [-2.73, 12.16, 29.17], [-4.83, 5.59, 28.31], [-0.49, 8.03, 39.32], [-0.88, 5.57, 38.93], [1.04, 4.06, 38.21], [-2.67, 6.73, 37.39], [0.88, 6.98, 36.38], [-1.88, 9.02, 35.49], [-2.13, 6.51, 34.83], [-0.25, 5.06, 33.88], [2.17, 6.0, 33.39], [-0.57, 8.03, 32.29], [0.1, 4.92, 31.3], [2.55, 5.82, 30.82], [-1.58, 6.06, 29.65], [0.78, 7.01, 28.99], [4.07, 7.36, 28.54]], "relaxed_positions_A": [[-1.37, 9.85, 6.76], [-2.99, 7.42, 6.94], [-7.17, 5.19, 7.8], [-2.15, 6.93, 8.28], [-1.87, 10.36, 8.24], [-1.96, 8.64, 8.88], [-3.42, 10.67, 9.06], [-5.57, 6.61, 9.06], [-8.14, 6.53, 9.68], [-0.84, 10.73, 9.62], [0.51, 8.64, 10.12], [-4.78, 3.45, 10.58], [0.37, 6.92, 10.59], [-4.71, 5.18, 11.05], [-1.12, 7.25, 11.52], [-2.89, 10.03, 11.52], [-0.41, 10.02, 12.03], [-3.61, 7.25, 12.05], [-7.2, 5.19, 12.51], [-2.1, 6.91, 12.99], [-1.91, 10.37, 12.99], [-2.0, 8.64, 13.48], [-3.39, 10.72, 13.95], [-5.62, 6.56, 13.95], [-8.12, 6.56, 14.43], [-0.89, 10.72, 14.43], [0.49, 8.64, 14.9], [-4.8, 3.46, 15.39], [0.4, 6.91, 15.39], [-4.7, 5.19, 15.87], [-1.09, 7.26, 16.35], [-2.92, 10.02, 16.35], [-0.42, 10.02, 16.83], [-3.58, 7.26, 16.83], [-7.2, 5.19, 17.3], [-2.1, 6.91, 17.79], [-1.91, 10.37, 17.79], [-2.0, 8.64, 18.27], [-3.39, 10.72, 18.74], [-5.62, 6.56, 18.74], [-8.12, 6.56, 19.23], [-0.89, 10.72, 19.23], [0.49, 8.64, 19.7], [-4.8, 3.46, 20.18], [0.4, 6.91, 20.18], [-4.72, 5.19, 20.67], [-1.13, 7.26, 21.06], [-2.89, 10.04, 21.1], [-0.4, 10.02, 21.63], [-3.58, 7.23, 21.65], [-7.16, 5.2, 22.17], [-1.99, 6.89, 22.58], [-1.88, 10.35, 22.54], [-2.03, 8.65, 23.02], [-3.37, 10.78, 23.46], [-5.66, 6.57, 23.65], [-8.04, 6.67, 24.15], [-0.95, 10.62, 24.07], [0.76, 8.62, 25.19], [-4.36, 10.45, 24.84], [-4.46, 6.94, 24.87], [-4.33, 12.17, 25.34], [-1.39, 7.57, 26.12], [-3.41, 9.97, 26.14], [-6.37, 9.85, 6.76], [-7.99, 7.42, 6.94], [2.83, 5.19, 7.8], [-7.15, 6.93, 8.28], [-6.87, 10.36, 8.24], [-6.95, 8.64, 8.88], [1.18, 3.76, 9.06], [4.42, 6.61, 9.06], [1.86, 6.53, 9.68], [-5.83, 10.73, 9.62], [-4.49, 8.64, 10.12], [-4.38, 10.36, 10.58], [-4.62, 6.92, 10.59], [-4.31, 12.09, 11.05], [-6.11, 7.25, 11.52], [1.71, 3.12, 11.52], [-5.41, 10.02, 12.03], [-8.61, 7.25, 12.05], [2.8, 5.19, 12.51], [-7.1, 6.91, 12.99], [2.7, 3.46, 12.99], [-7.0, 8.64, 13.48], [1.21, 3.81, 13.95], [4.38, 6.56, 13.95], [1.88, 6.56, 14.43], [-5.89, 10.72, 14.43], [-4.5, 8.64, 14.9], [-4.4, 10.37, 15.39], [-4.6, 6.91, 15.39], [-4.3, 12.1, 15.87], [-6.08, 7.26, 16.35], [1.68, 3.11, 16.35], [-5.42, 10.02, 16.83], [-8.58, 7.26, 16.83], [2.8, 5.19, 17.3], [-7.1, 6.91, 17.79], [2.7, 3.46, 17.79], [-7.0, 8.64, 18.27], [1.21, 3.81, 18.74], [4.38, 6.56, 18.74], [1.88, 6.56, 19.23], [-5.89, 10.72, 19.23], [-4.5, 8.64, 19.7], [-4.4, 10.37, 20.18], [-4.6, 6.91, 20.18], [-4.29, 12.1, 20.67], [-6.07, 7.27, 21.18], [1.69, 3.07, 21.13], [-5.38, 10.02, 21.66], [-8.57, 7.25, 21.65], [2.84, 5.17, 22.01], [-7.1, 6.95, 22.6], [-6.9, 10.4, 22.55], [-7.02, 8.68, 23.06], [1.22, 3.93, 23.47], [4.47, 6.53, 23.35], [2.12, 6.49, 24.11], [-5.94, 10.72, 24.09], [-4.56, 8.68, 24.4], [0.21, 3.6, 24.84], [-4.27, 13.9, 24.76], [0.07, 5.22, 25.61], [-4.59, 7.33, 26.5], [1.27, 3.08, 26.06], [-1.77, 2.94, 6.76], [2.01, 7.42, 6.94], [-2.17, 5.19, 7.8], [2.84, 6.93, 8.28], [-2.27, 3.44, 8.24], [-2.35, 1.73, 8.88], [-3.82, 3.76, 9.06], [-0.57, 6.61, 9.06], [-3.14, 6.53, 9.68], [-1.23, 3.81, 9.62], [0.11, 1.72, 10.12], [0.22, 3.45, 10.58], [5.37, 6.92, 10.59], [0.29, 5.18, 11.05], [3.88, 7.25, 11.52], [-3.29, 3.12, 11.52], [-0.81, 3.11, 12.03], [1.39, 7.25, 12.05], [-2.2, 5.19, 12.51], [2.89, 6.91, 12.99], [-2.3, 3.46, 12.99], [-2.4, 1.73, 13.48], [-3.78, 3.81, 13.95], [-0.62, 6.56, 13.95], [-3.12, 6.56, 14.43], [-1.28, 3.81, 14.43], [0.1, 1.73, 14.9], [0.2, 3.46, 15.39], [0.0, 0.0, 15.39], [0.3, 5.19, 15.87], [3.91, 7.26, 16.35], [-3.32, 3.11, 16.35], [-0.82, 3.11, 16.83], [1.41, 7.26, 16.83], [-2.2, 5.19, 17.3], [2.89, 6.91, 17.79], [-2.3, 3.46, 17.79], [-2.4, 1.73, 18.27], [-3.78, 3.81, 18.74], [-0.62, 6.56, 18.74], [-3.12, 6.56, 19.23], [-1.28, 3.81, 19.23], [0.1, 1.73, 19.7], [0.2, 3.46, 20.18], [0.0, 0.0, 20.18], [0.29, 5.18, 20.67], [3.89, 7.26, 21.11], [-3.34, 3.1, 21.17], [-0.82, 3.15, 21.65], [1.39, 7.27, 21.62], [-2.29, 5.14, 22.15], [2.83, 6.88, 22.61], [-2.34, 3.42, 22.62], [3.04, 8.62, 23.05], [-3.82, 3.61, 23.7], [-0.57, 6.57, 23.45], [-3.0, 6.61, 24.07], [-1.37, 3.78, 24.12], [0.1, 1.81, 24.31], [0.45, 10.34, 25.1], [0.26, 7.01, 26.2], [-4.55, 5.18, 25.42], [-0.87, 0.56, 26.14], [-0.37, 10.39, 26.62], [-6.92, 9.76, 39.24], [-7.31, 7.29, 38.85], [-5.39, 5.79, 38.13], [0.51, 1.55, 37.31], [-5.55, 8.71, 36.3], [1.29, 3.83, 35.41], [-8.56, 8.23, 34.75], [-6.68, 6.79, 33.8], [-4.2, 7.71, 33.21], [-7.01, 9.8, 32.29], [-6.21, 6.6, 31.26], [-3.71, 7.55, 30.52], [-8.01, 7.76, 29.68], [-5.68, 8.77, 29.24], [-2.17, 9.09, 28.05], [-3.47, 4.57, 39.24], [1.53, 9.02, 38.85], [3.45, 7.51, 38.13], [-0.25, 10.19, 37.31], [-2.1, 3.52, 36.3], [-4.85, 5.56, 35.41], [0.28, 9.96, 34.75], [2.16, 8.52, 33.8], [-0.79, 2.55, 33.25], [-3.48, 4.58, 32.2], [2.63, 8.35, 31.27], [-0.38, 2.37, 30.6], [0.96, 9.49, 29.65], [-2.2, 3.63, 28.8], [1.22, 3.86, 28.35], [-4.22, 13.21, 39.24], [-4.61, 10.75, 38.85], [-2.69, 9.24, 38.13], [3.2, 5.0, 37.31], [-2.85, 12.16, 36.3], [3.99, 7.29, 35.41], [-5.87, 11.69, 34.75], [-3.99, 10.25, 33.8], [-1.52, 11.17, 33.23], [-4.32, 13.23, 32.27], [-3.54, 10.08, 31.24], [-1.06, 10.94, 30.59], [-5.32, 11.26, 29.63], [-2.96, 12.21, 29.15], [-4.98, 5.56, 28.25], [-0.77, 8.03, 39.24], [-1.16, 5.57, 38.85], [0.76, 4.06, 38.13], [-2.95, 6.73, 37.31], [0.6, 6.98, 36.3], [-2.16, 9.02, 35.41], [-2.41, 6.51, 34.75], [-0.53, 5.06, 33.8], [1.91, 5.99, 33.25], [-0.79, 8.02, 32.22], [-0.12, 4.86, 31.24], [2.29, 5.84, 30.59], [-1.79, 6.02, 29.58], [0.52, 7.07, 28.87], [3.8, 7.4, 28.38]], "largest_force_eV_per_A": 0.152}, "notes_on_the_results": {"warnings": ["The joined cell has rearranged, moving an atom of F in AlF₃ by 2.6 Å, and another search could end elsewhere."]}, "run_times": ["structure search with the learned potential PET-MAD and D3 (252 atoms): 1,226 s on 16 vCPUs (AMD EPYC).", "r²SCAN+rVV10 potentials and edges of a bulk crystal in our DFT code (8 atoms): 9 s on 16 vCPUs (AMD EPYC).", "HSE06 band edges of a bulk crystal in our DFT code (8 atoms): 10 s on 16 vCPUs (Intel Xeon).", "r²SCAN+rVV10 relaxation of a slab in our DFT code, 7 runs (60 to 252 atoms): 48 to 2,157 s each on 16 vCPUs (AMD EPYC, Intel Xeon).", "r²SCAN+rVV10 single point of a slab in our DFT code, 3 runs (252 atoms): 243 to 360 s each on 60 vCPUs (AMD EPYC, Intel Xeon).", "r²SCAN+rVV10 single point of a slab in our DFT code, 4 runs (60 to 192 atoms): 62 to 264 s each on 16 vCPUs (AMD EPYC)."]}